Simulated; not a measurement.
{"material": "P2₁3 RuGe(110) on Aea2 Si₂CN₄(100)", "family": "junctions of semiconductors and insulators", "design": {"substrate": "Si2CN4", "film": "RuGe", "fit": 1}, "method": "One abrupt interface between two stoichiometric slabs in vacuum, at 0 K, with the film strained to the substrate. Indices are on the axes of each space group's standard setting. Each crystal was relaxed beforehand in r²SCAN+rVV10 in VASP. The learned potential PET-MAD ranked its faces and endings, and with D3 chose the arrangement, and but for magnetic metals and some other magnets set the film's thinning and inner displacements and each slab's far face, which DFT holds as they are. r²SCAN+rVV10 in our DFT code (PAW, 480 eV, dipole correction) relaxed up to 6 Å on each side of the interface, and the same atoms of each slab alone, for up to three pairs of endings. The values are those of the pair with the highest work of separation less the cost of its two cuts, which is the potential's less what the bare slabs gain in DFT. Band edges are those of the unstrained bulk crystals in HSE06, plus any spin–orbit shift from r²SCAN in VASP, lined up by the atoms' potentials in each slab's middle, and followed to the interface along any field there.", "check_against_measurements": {"summary": "The valence offsets were compared with published measurements on 103 pairs, whatever face was measured, and the conduction offsets on 40, many of them derived from measured gaps. They were 0.91 and 0.93 eV off (root mean square). Half of the valence offsets were within 0.38 eV, but 19 missed by over 1 eV, and the worst by 3.9 eV. Sorted afterwards, those with a face that is said to be made neutral by a partly filled plane, or with a warning of a field, did no better than predicting no change, and those with a gap of over 6 eV were about 1.2 eV off. The work and the dipole are unchecked. About a fifth of the library was added after this comparison: most of its magnets, ordered alloys and semimetals, every crystal of over 24 atoms, and those with Pr, Nd or a noble gas.", "properties": {"valence offset": {"bar": "missed, with a mean error in a change of 0.92 eV, against a bar of 0.35 and 1.76 for predicting no change", "least_change_taken_as_resolved": "0.95 eV"}, "conduction offset": {"bar": "missed, with a mean error in a change of 0.70 eV, against a bar of 0.35 and 1.42 for predicting no change", "least_change_taken_as_resolved": "0.95 eV"}}}, "known_limit": "Our DFT code often warns that a k-mesh, which is shifted off Γ, lacks the crystal's symmetry. For 107 bulk crystals with that warning, the HSE06 gaps were within 0.1 eV of VASP's. Its effect on the slabs is untested.", "warnings": ["Nothing tests how far the two crystals would react in time, or whether this interface could be grown. Other faces, endings or oxygen contents can give very different values."], "caution": "Some of these results are doubtful; see the notes after them.", "substrate": {"formula": "Si2CN4", "space_group": "Aea2", "lattice_lengths_A": [5.447, 13.937, 4.835], "face": "(100)", "cells_in_the_ending": 1, "outer_planes_before_relaxing": "SiN, CN₂ at 0.7 Å, SiN at 1.3 Å, SiN at 2.8 Å", "on_the_relaxed_bare_face": "each element's outermost atom lies at a depth of 0.0 Å for N, 0.4 Å for C and 0.5 Å for Si", "hse06_gap_eV": 5.77, "r2scan_rvv10_gap_without_spin_orbit_coupling_eV": 4.9, "spin_orbit_coupling_included": false, "bare_ionisation_energy_eV": 7.69, "bare_electron_affinity_eV": 1.92}, "film": {"formula": "RuGe", "space_group": "P2_13", "lattice_lengths_A": [4.843, 4.843, 4.843], "face": "(110)", "cells_in_the_ending": 1, "outer_planes_before_relaxing": "Ge, RuGe at 0.6 Å, Ru₂ at 1.4 Å, RuGe at 2.3 Å", "on_the_relaxed_bare_face": "each element's outermost atom lies at a depth of 0.0 Å for Ge and 0.7 Å for Ru", "note": "The lattice lengths are the unstrained crystal's, and the bare levels the strained film's.", "hse06_gap_eV": 0.55, "r2scan_rvv10_gap_without_spin_orbit_coupling_eV": 0.19, "spin_orbit_coupling_included": true, "bare_ionisation_energy_eV": 5.28, "bare_electron_affinity_eV": 4.74}, "fit": "2 cells of RuGe(110) on 2 of Si₂CN₄(100), with [001] along [001], in 67.4 Å² and 210 atoms; the film is strained by +1.8% and −0.2% in the plane and −0.4% along its normal", "values": {"valence_offset_eV": 2.23, "conduction_offset_eV": -2.99, "work_of_separation_J_per_m2": 1.31, "shortest_distance_across_A": 1.94, "interface_dipole_eV": -0.17, "alignment": "straddling (type I), with the lower conduction edge in RuGe and the higher valence edge in RuGe"}, "standard_errors": {}, "definitions": {"valence_offset_eV": "The film's valence edge less the substrate's.", "conduction_offset_eV": "The film's conduction edge less the substrate's.", "work_of_separation_J_per_m2": "The energy to part the interface into two relaxed slabs, with the film still strained.", "shortest_distance_across_A": "The shortest distance between an atom of the substrate and one of the film.", "interface_dipole_eV": "How far joining raises the film's levels against the substrate's, from where a common vacuum level puts them."}, "search": ["the learned potential PET-MAD, with D3's dispersion, relaxed 32 placings, and has a work of separation of 1.33 J/m² for this one", "Si₂CN₄ ends, before relaxing and in one cell of its face, in SiN, CN₂ at 0.7 Å, SiN at 1.3 Å, SiN at 2.8 Å", "RuGe ends, before relaxing and in one cell of its face, in Ge, RuGe at 0.6 Å, Ru₂ at 1.4 Å, RuGe at 2.3 Å", "RuGe is chiral, and the search may have laid it in either hand"], "other_endings": [], "bonding": "shortest distance across 1.94 Å (Ge–N, the film's atom first); contacts within 1.17 times their covalent radii and 0.7 Å of both atoms' shortest: Ge–N 3.0 per nm² at 1.94–2.06 Å, Ru–Si 3.0 per nm² at 2.31–2.47 Å, Ru–N 3.0 per nm² at 2.34–2.41 Å, Ge–Si 1.5 per nm² at 2.47 Å", "structure": {"cell_A": [[4.835, 0.0, 0.0], [0.0, 13.937, 0.0], [0.0, 0.0, 56.0]], "symbols": "N Si N C N Si N N Si N C N Si N N Si N C N Si N N Si N C N Si N N Si N C N Si N N Si N C N Si N N Si N C N Si N N Si N C N Si N N Si N C N Si N N Si N C N Si N N Si N C N Si N N Si N C N Si N N Si N C N Si N N Si N C N Si N Ge Ru Ge Ru Ru Ru Ge Ge Ge Ru Ge Ru Ru Ru Ge Ge Ge Ru Ge Ru Ru Ru Ge Ge Ge Ru Ge Ru Ru Ru Ge Ge Ge Ru Ge Ru Ru Ru Ge Ge Ge Ru Ge Ru Ru Ru Ge Ge Ge Ru Ge Ru Ru Ru Ge Ge Ge Ru Ge Ru Ru Ru Ge Ge Ge Ru Ge Ru Ru Ru Ge Ge Ge Ru Ge Ru Ru Ru Ge Ge Ge Ru Ge Ru Ru Ru Ge Ge Ge Ru Ge Ru Ru Ru Ge Ge Ge Ru Ge Ru Ru Ru Ge Ge Ge Ru Ge Ru Ru Ru Ge Ge", "substrate_atoms": 98, "positions_from_the_learned_potential_A": [[4.1, 2.68, 6.85], [2.61, 2.33, 7.35], [1.89, 0.84, 7.28], [2.13, 13.57, 7.31], [4.68, 5.42, 7.34], [4.81, 3.79, 7.87], [1.66, 3.5, 8.15], [4.1, 3.74, 9.49], [2.42, 4.1, 9.6], [2.15, 5.76, 9.79], [4.62, 13.9, 10.09], [4.61, 1.13, 10.37], [0.0, 2.79, 10.71], [1.67, 3.19, 10.87], [4.1, 3.17, 12.22], [2.42, 2.82, 12.38], [2.14, 1.2, 12.76], [2.18, 0.0, 12.9], [4.56, 5.77, 13.04], [0.01, 4.15, 13.43], [1.68, 3.8, 13.58], [4.1, 3.8, 14.95], [2.42, 4.15, 15.1], [2.14, 5.77, 15.49], [4.59, 0.0, 15.63], [4.56, 1.2, 15.77], [0.01, 2.82, 16.15], [1.68, 3.17, 16.31], [4.1, 3.17, 17.67], [2.42, 2.82, 17.82], [2.14, 1.2, 18.21], [2.18, 0.0, 18.35], [4.56, 5.77, 18.49], [0.01, 4.15, 18.88], [1.68, 3.8, 19.03], [4.13, 3.76, 20.39], [2.45, 4.07, 20.55], [2.17, 5.65, 21.09], [4.63, 13.81, 20.97], [4.65, 1.07, 20.85], [0.06, 2.63, 21.45], [1.73, 2.98, 21.68], [4.17, 2.79, 23.01], [2.52, 2.34, 23.07], [2.34, 0.65, 23.03], [2.45, 13.45, 23.41], [0.19, 5.32, 23.78], [0.2, 3.69, 24.23], [1.82, 3.01, 24.48], [1.68, 9.65, 6.85], [0.19, 9.3, 7.35], [4.3, 7.8, 7.28], [4.55, 6.6, 7.31], [2.27, 12.39, 7.34], [2.4, 10.76, 7.87], [4.08, 10.46, 8.15], [1.68, 10.71, 9.49], [0.0, 11.07, 9.6], [4.56, 12.73, 9.79], [2.2, 6.93, 10.09], [2.19, 8.1, 10.37], [2.42, 9.76, 10.71], [4.09, 10.16, 10.87], [1.68, 10.14, 12.22], [0.01, 9.78, 12.38], [4.56, 8.16, 12.76], [4.59, 6.97, 12.9], [2.14, 12.74, 13.04], [2.42, 11.12, 13.43], [4.1, 10.77, 13.58], [1.68, 10.77, 14.95], [0.01, 11.12, 15.1], [4.56, 12.74, 15.49], [2.18, 6.97, 15.63], [2.14, 8.16, 15.77], [2.42, 9.78, 16.15], [4.1, 10.14, 16.31], [1.68, 10.14, 17.67], [0.01, 9.78, 17.82], [4.56, 8.16, 18.21], [4.59, 6.97, 18.35], [2.14, 12.74, 18.49], [2.42, 11.12, 18.88], [4.1, 10.77, 19.03], [1.66, 10.73, 20.39], [4.81, 11.02, 20.58], [4.54, 12.61, 21.09], [2.18, 6.85, 20.98], [2.12, 8.05, 20.89], [2.37, 9.62, 21.48], [4.04, 9.95, 21.72], [1.58, 9.78, 23.02], [4.77, 9.31, 23.15], [4.59, 7.61, 23.17], [4.81, 6.47, 23.49], [2.59, 12.29, 23.72], [2.3, 10.72, 24.29], [3.93, 9.94, 24.55], [0.64, 3.89, 49.15], [3.12, 3.21, 48.52], [4.42, 1.12, 48.53], [1.96, 0.69, 47.75], [4.47, 12.72, 47.7], [0.73, 3.13, 46.82], [2.14, 12.2, 47.17], [2.98, 2.36, 46.26], [0.53, 0.52, 45.8], [3.1, 13.61, 45.21], [4.54, 11.65, 45.2], [1.95, 4.03, 44.33], [4.39, 2.29, 44.3], [0.7, 13.61, 43.48], [2.14, 1.64, 43.5], [2.94, 12.74, 42.91], [0.52, 4.03, 42.37], [3.12, 3.15, 41.8], [4.56, 1.19, 41.78], [1.95, 0.53, 40.94], [4.37, 12.75, 40.93], [0.7, 3.16, 40.07], [2.14, 12.09, 40.09], [2.94, 2.28, 39.49], [0.52, 0.54, 38.96], [3.12, 13.61, 38.39], [4.56, 11.64, 38.37], [1.95, 4.01, 37.53], [4.37, 2.3, 37.52], [0.7, 13.61, 36.66], [2.14, 1.64, 36.68], [2.94, 12.74, 36.08], [0.52, 4.03, 35.55], [3.12, 3.15, 34.97], [4.56, 1.19, 34.96], [1.95, 0.53, 34.12], [4.37, 12.75, 34.11], [0.7, 3.16, 33.25], [2.14, 12.09, 33.27], [2.94, 2.28, 32.67], [0.52, 0.54, 32.14], [3.12, 13.61, 31.56], [4.56, 11.64, 31.54], [1.95, 4.02, 30.72], [4.36, 2.29, 30.7], [0.71, 13.6, 29.86], [2.12, 1.65, 29.85], [2.99, 12.75, 29.26], [0.51, 3.95, 28.78], [3.08, 3.22, 28.16], [4.54, 1.1, 28.02], [2.02, 0.6, 27.41], [4.44, 12.66, 27.32], [0.56, 3.03, 26.4], [2.08, 12.26, 26.6], [3.04, 2.22, 25.93], [0.64, 10.86, 49.15], [3.12, 10.17, 48.52], [4.42, 8.08, 48.53], [1.96, 7.66, 47.75], [4.47, 5.75, 47.7], [0.73, 10.1, 46.82], [2.14, 5.23, 47.17], [2.98, 9.33, 46.26], [0.53, 7.49, 45.8], [3.1, 6.64, 45.21], [4.54, 4.68, 45.2], [1.95, 11.0, 44.33], [4.39, 9.26, 44.3], [0.7, 6.64, 43.48], [2.14, 8.61, 43.5], [2.94, 5.77, 42.91], [0.52, 10.99, 42.37], [3.12, 10.12, 41.8], [4.56, 8.16, 41.78], [1.95, 7.5, 40.94], [4.37, 5.78, 40.93], [0.7, 10.13, 40.07], [2.14, 5.13, 40.09], [2.94, 9.25, 39.49], [0.52, 7.51, 38.96], [3.12, 6.64, 38.39], [4.56, 4.67, 38.37], [1.95, 10.98, 37.53], [4.37, 9.27, 37.52], [0.7, 6.64, 36.66], [2.14, 8.61, 36.68], [2.94, 5.77, 36.08], [0.52, 10.99, 35.55], [3.12, 10.12, 34.97], [4.56, 8.16, 34.96], [1.95, 7.5, 34.12], [4.37, 5.78, 34.11], [0.7, 10.13, 33.25], [2.14, 5.13, 33.27], [2.94, 9.25, 32.67], [0.52, 7.51, 32.14], [3.12, 6.64, 31.56], [4.56, 4.67, 31.54], [1.96, 10.99, 30.69], [4.36, 9.26, 30.69], [0.68, 6.64, 29.86], [2.13, 8.62, 29.82], [2.95, 5.8, 29.27], [0.62, 10.88, 28.67], [3.21, 10.12, 28.1], [4.57, 8.05, 27.95], [2.01, 7.46, 27.4], [4.36, 5.63, 27.31], [0.83, 10.23, 26.2], [1.96, 5.15, 26.67], [2.98, 8.99, 25.94]], "relaxed_positions_A": [[4.1, 2.68, 6.85], [2.61, 2.33, 7.35], [1.89, 0.84, 7.28], [2.13, 13.57, 7.31], [4.68, 5.42, 7.34], [4.81, 3.79, 7.87], [1.66, 3.5, 8.15], [4.1, 3.74, 9.49], [2.42, 4.1, 9.6], [2.15, 5.76, 9.79], [4.62, 13.9, 10.09], [4.61, 1.13, 10.37], [0.0, 2.79, 10.71], [1.67, 3.19, 10.87], [4.1, 3.17, 12.22], [2.42, 2.82, 12.38], [2.14, 1.2, 12.76], [2.18, 0.0, 12.9], [4.56, 5.77, 13.04], [0.01, 4.15, 13.43], [1.68, 3.8, 13.58], [4.1, 3.8, 14.95], [2.42, 4.15, 15.1], [2.14, 5.77, 15.49], [4.59, 0.0, 15.63], [4.56, 1.2, 15.77], [0.01, 2.82, 16.15], [1.68, 3.17, 16.31], [4.1, 3.17, 17.67], [2.42, 2.82, 17.82], [2.14, 1.2, 18.21], [2.18, 0.0, 18.35], [4.56, 5.77, 18.49], [0.01, 4.15, 18.88], [1.68, 3.8, 19.03], [4.13, 3.76, 20.39], [2.45, 4.07, 20.56], [2.15, 5.65, 21.07], [4.62, 13.82, 20.95], [4.65, 1.08, 20.82], [0.06, 2.63, 21.45], [1.73, 2.98, 21.68], [4.17, 2.77, 23.02], [2.51, 2.32, 23.07], [2.31, 0.63, 23.02], [2.47, 13.43, 23.38], [0.18, 5.3, 23.77], [0.19, 3.67, 24.26], [1.8, 3.0, 24.47], [1.68, 9.65, 6.85], [0.19, 9.3, 7.35], [4.3, 7.8, 7.28], [4.55, 6.6, 7.31], [2.27, 12.39, 7.34], [2.4, 10.76, 7.87], [4.08, 10.46, 8.15], [1.68, 10.71, 9.49], [0.0, 11.07, 9.6], [4.56, 12.73, 9.79], [2.2, 6.93, 10.09], [2.19, 8.1, 10.37], [2.42, 9.76, 10.71], [4.09, 10.16, 10.87], [1.68, 10.14, 12.22], [0.01, 9.78, 12.38], [4.56, 8.16, 12.76], [4.59, 6.97, 12.9], [2.14, 12.74, 13.04], [2.42, 11.12, 13.43], [4.1, 10.77, 13.58], [1.68, 10.77, 14.95], [0.01, 11.12, 15.1], [4.56, 12.74, 15.49], [2.18, 6.97, 15.63], [2.14, 8.16, 15.77], [2.42, 9.78, 16.15], [4.1, 10.14, 16.31], [1.68, 10.14, 17.67], [0.01, 9.78, 17.82], [4.56, 8.16, 18.21], [4.59, 6.97, 18.35], [2.14, 12.74, 18.49], [2.42, 11.12, 18.88], [4.1, 10.77, 19.03], [1.66, 10.73, 20.39], [4.81, 11.02, 20.58], [4.52, 12.62, 21.07], [2.17, 6.85, 20.98], [2.12, 8.06, 20.88], [2.38, 9.62, 21.48], [4.05, 9.95, 21.72], [1.59, 9.79, 23.01], [4.78, 9.3, 23.16], [4.61, 7.6, 23.17], [4.81, 6.45, 23.49], [2.66, 12.28, 23.71], [2.33, 10.71, 24.28], [3.95, 9.92, 24.57], [0.61, 3.92, 49.14], [3.09, 3.23, 48.52], [4.39, 1.14, 48.52], [1.93, 0.72, 47.74], [4.45, 12.75, 47.7], [0.71, 3.16, 46.82], [2.11, 12.23, 47.16], [2.96, 2.39, 46.25], [0.51, 0.55, 45.79], [3.08, 13.63, 45.21], [4.52, 11.68, 45.2], [1.92, 4.06, 44.33], [4.36, 2.32, 44.3], [0.68, 13.64, 43.47], [2.12, 1.67, 43.5], [2.92, 12.76, 42.9], [0.5, 4.05, 42.37], [3.1, 3.18, 41.79], [4.54, 1.21, 41.77], [1.93, 0.56, 40.93], [4.35, 12.78, 40.92], [0.68, 3.18, 40.06], [2.12, 12.12, 40.09], [2.92, 2.31, 39.49], [0.5, 0.57, 38.95], [3.1, 13.63, 38.38], [4.54, 11.67, 38.36], [1.93, 4.04, 37.52], [4.35, 2.33, 37.51], [0.68, 13.64, 36.65], [2.12, 1.67, 36.68], [2.92, 12.76, 36.08], [0.5, 4.05, 35.54], [3.1, 3.18, 34.97], [4.54, 1.21, 34.95], [1.93, 0.56, 34.11], [4.35, 12.78, 34.1], [0.68, 3.18, 33.24], [2.12, 12.12, 33.27], [2.92, 2.31, 32.67], [0.5, 0.57, 32.13], [3.1, 13.63, 31.56], [4.54, 11.67, 31.54], [1.93, 4.05, 30.73], [4.35, 2.31, 30.7], [0.68, 13.62, 29.88], [2.11, 1.68, 29.85], [2.95, 12.76, 29.25], [0.5, 3.97, 28.78], [3.06, 3.22, 28.18], [4.52, 1.1, 28.04], [2.01, 0.59, 27.43], [4.42, 12.68, 27.32], [0.54, 3.03, 26.44], [2.06, 12.3, 26.57], [3.02, 2.23, 25.95], [0.61, 10.89, 49.14], [3.09, 10.2, 48.52], [4.39, 8.11, 48.52], [1.93, 7.68, 47.74], [4.45, 5.78, 47.7], [0.71, 10.13, 46.82], [2.11, 5.26, 47.16], [2.96, 9.36, 46.25], [0.51, 7.51, 45.79], [3.08, 6.67, 45.21], [4.52, 4.71, 45.2], [1.92, 11.02, 44.33], [4.36, 9.29, 44.3], [0.68, 6.67, 43.47], [2.12, 8.64, 43.5], [2.92, 5.8, 42.9], [0.5, 11.02, 42.37], [3.1, 10.15, 41.79], [4.54, 8.18, 41.77], [1.93, 7.52, 40.93], [4.35, 5.81, 40.92], [0.68, 10.15, 40.06], [2.12, 5.15, 40.09], [2.92, 9.28, 39.49], [0.5, 7.54, 38.95], [3.1, 6.66, 38.38], [4.54, 4.7, 38.36], [1.93, 11.01, 37.52], [4.35, 9.3, 37.51], [0.68, 6.67, 36.65], [2.12, 8.64, 36.68], [2.92, 5.8, 36.08], [0.5, 11.02, 35.54], [3.1, 10.15, 34.97], [4.54, 8.18, 34.95], [1.93, 7.52, 34.11], [4.35, 5.81, 34.1], [0.68, 10.15, 33.24], [2.12, 5.15, 33.27], [2.92, 9.28, 32.67], [0.5, 7.54, 32.13], [3.1, 6.66, 31.56], [4.54, 4.7, 31.54], [1.93, 11.01, 30.69], [4.35, 9.28, 30.7], [0.67, 6.66, 29.86], [2.12, 8.65, 29.81], [2.94, 5.81, 29.27], [0.58, 10.92, 28.66], [3.18, 10.11, 28.11], [4.56, 8.06, 27.97], [2.0, 7.45, 27.42], [4.36, 5.65, 27.33], [0.85, 10.27, 26.2], [1.96, 5.16, 26.67], [2.94, 8.99, 25.94]], "largest_force_eV_per_A": 0.035}, "notes_on_the_results": {"warnings": ["Alone, the slab of RuGe has states deep in its gap, as a face that isn't fully reconstructed does. Its bare levels, the dipole and the work may therefore be far from a real surface's, and so may the line-up where the crystals hardly bond.", "The joined cell has next to no gap in r²SCAN, so the offsets depend on how the states there are filled."]}, "run_times": ["structure search with the learned potential PET-MAD and D3 (210 atoms): 714 s on 16 vCPUs (AMD EPYC).", "r²SCAN+rVV10 potentials and edges of a bulk crystal in our DFT code, 2 runs (8 to 14 atoms): 5 to 8 s each on 16 vCPUs (AMD EPYC).", "HSE06 band edges of a bulk crystal in our DFT code, 2 runs (8 to 14 atoms): 16 to 30 s each on 16 vCPUs (AMD EPYC, Intel Xeon).", "r²SCAN+rVV10 relaxation of a slab in our DFT code, 3 runs (98 to 210 atoms): 82 to 2,539 s each on 16 vCPUs (Intel Xeon).", "r²SCAN+rVV10 single point of a slab in our DFT code (210 atoms): 201 s on 60 vCPUs (Intel Xeon).", "r²SCAN+rVV10 single point of a slab in our DFT code, 2 runs (98 to 112 atoms): 121 to 187 s each on 16 vCPUs (Intel Xeon)."]}